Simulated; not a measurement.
{"property": "segregation of a dopant, solute or vacancy to a planar fault", "host": "RhAl", "host_structure": "B2", "fault": "antiphase boundary on (1 1 0), with a shift of 1/2[1 -1 1]", "guest": "V on a site of Rh", "series": ["Guests on sites of Rh at the antiphase boundary on (1 1 0), with a shift of 1/2[1 -1 1] in B2 RhAl"], "definition": "A segregation energy is that of the cell with the guest at a site, less that with it at the reference, 11.6 Å from the fault's middle. A negative one means that the fault binds the guest. As the clean fault relaxed, its two sides moved 0.8 Å sideways from the ideal structure's.", "method": "r²SCAN, with plane waves and PAW, in a fixed periodic cell of 132 sites, in which the faults lie 23 Å apart and the guest 8.4 Å from its images. The learned potential PET-MAD, which knows no charge, relaxed 15 starts, with the guest or its neighbours pushed off each site. r²SCAN relaxed every atom, from each ideal site, keeping each start's symmetry. The plane waves faded out smoothly about a cutoff of 450 eV, with Gaussian smearing of 0.2 eV, and energies are taken to zero width. It was relaxed on 3×3×1 k-points, and its energy is on 9×8×2. The DFT code's search for lower electronic states ran on each final structure, on the coarser mesh, and included magnetic ones. PBEsol and RPBE repeated the main sites as single points on r²SCAN's structures, at 360 and 360 eV. The structures were scaled by 0.998 for PBEsol and 1.014 for RPBE, which brings the pure host to that functional's own volume. There is no spin–orbit coupling, and no vibration or temperature. Neighbours are listed out to 3.15 Å, or to 1.22 times the nearest one's distance if that is more.", "known_errors": "These segregation energies haven't been checked against measurements. Wider or longer cells, or denser k-meshes, moved the energies of ten substitutional solutes in nonmagnetic elemental metals by 0.005 eV (5%) on average, and at most by 0.02. Larger cells weren't tried in compounds. A search with three times the starts and no symmetry changed one of 13 cases drawn at random, none of them an interstitial, by over 0.01 eV. That was Ni in TiN, by 0.06, which can leave its site in several directions. A metal's expansion is an estimate, corrected by the finer mesh's stress and a guessed stiffness, and can differ by 0.05 Å from its relaxed structure's.", "segregation_energy_on_the_site_nearest_the_fault's_middle_eV": {"r2SCAN": 0.026, "PBEsol": -0.048, "RPBE": 0.001}, "agreement": "The methods disagree on the sign. They span 0.074, or 296% of their mean size.", "sites": [{"height_ang": 1.15, "segregation_energy_eV": {"r2SCAN": 0.026, "PBEsol": -0.048, "RPBE": 0.001}, "r2SCAN": {"without_the_guest": {"neighbours_ang": "2 Al at 2.518, 1 Al at 2.560, 2 Al at 2.568, 2 Al at 2.594, 1 Rh at 2.924, 2 Rh at 2.979, 2 Rh at 2.995, 1 Rh at 3.028", "bader_charge_e": -2.16}, "neighbours_ang": "1 Al at 2.626, 2 Al at 2.644, 2 Al at 2.695, 2 Al at 2.700, 2 Rh at 2.777, 2 Rh at 2.920, 1 Rh at 3.029, 1 Rh at 3.041", "move_off_the_site_ang": 0.18, "bader_charge_e": 0.5, "moment_muB": 2.35, "segregation_on_the_coarser_mesh_eV": 0.0}}, {"height_ang": 3.26, "segregation_energy_eV": {"r2SCAN": 0.296, "PBEsol": 0.269, "RPBE": 0.258}, "r2SCAN": {"without_the_guest": {"neighbours_ang": "2 Al at 2.539, 4 Al at 2.580, 2 Al at 2.648, 1 Rh at 2.924, 1 Rh at 2.955, 1 Rh at 2.972, 2 Rh at 2.979, 1 Rh at 3.028", "bader_charge_e": -2.08}, "neighbours_ang": "2 Al at 2.609, 2 Al at 2.620, 2 Al at 2.631, 2 Al at 2.665, 1 Rh at 2.871, 2 Rh at 2.960, 2 Rh at 2.982, 1 Rh at 2.995", "move_off_the_site_ang": 0.05, "bader_charge_e": 0.4, "moment_muB": 2.26, "segregation_on_the_coarser_mesh_eV": 0.29}}, {"height_ang": 5.34, "segregation_energy_eV": {"r2SCAN": 0.135}, "r2SCAN": {"without_the_guest": {"neighbours_ang": "2 Al at 2.559, 4 Al at 2.580, 2 Al at 2.621, 1 Rh at 2.955, 2 Rh at 2.971, 3 Rh at 2.978", "bader_charge_e": -2.09}, "neighbours_ang": "2 Al at 2.607, 4 Al at 2.614, 2 Al at 2.644, 1 Rh at 2.937, 1 Rh at 2.959, 2 Rh at 2.964, 2 Rh at 2.982", "move_off_the_site_ang": 0.02, "bader_charge_e": 0.36, "moment_muB": 2.21, "segregation_on_the_coarser_mesh_eV": 0.139}}, {"height_ang": 9.54, "segregation_energy_eV": {"r2SCAN": 0.005}, "r2SCAN": {"without_the_guest": {"neighbours_ang": "6 Al at 2.579, 2 Al at 2.587, 3 Rh at 2.974, 3 Rh at 2.979", "bader_charge_e": -2.13}, "neighbours_ang": "6 Al at 2.612, 2 Al at 2.619, 4 Rh at 2.968, 2 Rh at 2.976", "move_off_the_site_ang": 0.0, "bader_charge_e": 0.33, "moment_muB": 2.22, "segregation_on_the_coarser_mesh_eV": 0.006}}, {"height_ang": 11.64, "role": "the reference", "stands_at_eV": 0.0, "r2SCAN": {"without_the_guest": {"neighbours_ang": "8 Al at 2.580, 6 Rh at 2.978", "bader_charge_e": -2.14}, "neighbours_ang": "8 Al at 2.614, 2 Rh at 2.967, 4 Rh at 2.974", "move_off_the_site_ang": 0.0, "bader_charge_e": 0.32, "moment_muB": 2.22}}], "relaxation_volume_at_the_reference_from_the_cell's_pressure_r2SCAN_ang3": 2.6, "clean_fault_r2SCAN": {"energy_mJ_per_m2": 744, "expansion_along_the_normal_ang": 0.2, "volume_for_each_site_ang3": 13.33}, "perfect_crystal_r2SCAN": {"space_group": "Pm-3m (221)", "unstrained_cell_to_which_the_indices_refer": {"a_ang": 2.979, "b_ang": 2.979, "c_ang": 2.979, "alpha": 90.0, "beta": 90.0, "gamma": 90.0}, "bulk_modulus_at_fixed_shape_and_sites_GPa": 213}, "structures_r2SCAN": {"about": "The atoms are those nearest the guest, in Å from it, with z along the fault's normal.", "cell_ang": [[0.0, 8.425, 0.0], [-8.936, 0.0, 0.0], [-1.489, 0.828, 23.366]], "at_a_height_of_1.15_ang": ["V 0.000 0.000 0.000", "Al -0.002 1.279 -2.294", "Al -1.560 -2.131 0.091", "Al 1.563 -2.131 0.091", "Al -1.507 -0.002 2.232", "Al 1.511 -0.002 2.233", "Al -1.529 2.222 0.073", "Al 1.533 2.222 0.074", "Rh -1.473 -0.888 -2.178", "Rh 1.475 -0.890 -2.179", "Rh 2.915 0.079 0.162", "Rh -2.915 0.079 0.164", "Rh 0.002 2.067 2.213", "Rh 0.002 -2.077 2.221", "Al -0.002 -2.989 -2.135", "Al 2.969 1.215 -2.147", "Al -2.973 1.215 -2.147", "Rh 0.001 -4.145 0.158", "Rh 1.494 3.319 -2.245", "Rh -1.494 3.320 -2.246", "Rh -2.982 2.102 2.259", "Rh 2.986 2.102 2.258", "Rh -2.985 -2.104 2.268", "Rh 2.989 -2.104 2.268", "Al 0.000 -0.837 -4.263", "Rh 0.002 -0.009 4.345", "Al 2.992 -3.006 -2.155", "Al -2.995 -3.006 -2.155"], "at_the_reference": ["V 0.000 0.000 0.000", "Al -1.508 2.133 0.000", "Al -1.508 -2.133 0.000", "Al 1.508 2.133 0.000", "Al 1.508 -2.133 0.000", "Al -1.509 0.000 2.136", "Al -1.508 0.000 -2.136", "Al 1.508 0.000 2.136", "Al 1.509 0.000 -2.136", "Rh 2.967 0.000 0.000", "Rh -2.967 0.000 0.000", "Rh 0.001 2.101 -2.104", "Rh -0.001 -2.101 2.104", "Rh 0.001 -2.102 -2.103", "Rh -0.001 2.102 2.103", "Rh 0.000 4.213 0.000", "Rh 0.001 0.000 -4.217", "Rh -0.001 0.000 4.217", "Rh -2.985 -2.113 2.113", "Rh 2.985 2.113 -2.113", "Rh 2.984 2.114 2.113", "Rh -2.984 2.113 -2.113", "Rh 2.984 -2.113 2.113", "Rh -2.984 -2.114 -2.113", "Rh -2.985 2.114 2.113", "Rh 2.985 -2.114 -2.113"]}, "run_times": ["r²SCAN relaxation of the perfect crystal, in the DFT code (2 atoms): 13 s on 8 vCPUs (AMD EPYC).", "a search of a boundary's structures on the learned potential PET-MAD (22 atoms): 45 s on 16 vCPUs (AMD EPYC).", "r²SCAN relaxation of a fault, with single points of it and of the perfect crystal, in the DFT code (22 atoms): 514 s on 16 vCPUs (AMD EPYC).", "a search of a guest's sites and forms on the learned potential PET-MAD (132 atoms): 40 s on 16 vCPUs (AMD EPYC).", "r²SCAN runs of the wide cell without a guest, in the DFT code, 2 runs (132 atoms): 329 to 345 s each on 16 vCPUs (AMD EPYC, Intel Xeon 6975P-C).", "r²SCAN relaxation and single point of a guest at one site, in the DFT code (132 atoms): 1,482 s on 32 vCPUs (Intel Xeon).", "r²SCAN relaxation and single point of a guest at one site, in the DFT code, 3 runs (132 atoms): 55 to 62 s each on one H100.", "r²SCAN relaxation and single point of a guest at one site, in the DFT code (132 atoms): 1,915 s on 16 vCPUs (Intel Xeon 6975P-C).", "PBEsol search for the perfect crystal's volume, in the DFT code (2 atoms): 5 s on 8 vCPUs (AMD EPYC).", "PBEsol single points on r²SCAN's structures, in the DFT code (132 atoms): 811 s on 16 vCPUs (AMD EPYC 9755).", "PBEsol single points on r²SCAN's structures, in the DFT code, 2 runs (132 atoms): 31 to 32 s each on one H100.", "RPBE search for the perfect crystal's volume, in the DFT code (2 atoms): 7 s on 8 vCPUs (AMD EPYC).", "RPBE single points on r²SCAN's structures, in the DFT code (132 atoms): 935 s on 16 vCPUs (Intel Xeon Platinum 8375C).", "RPBE single points on r²SCAN's structures, in the DFT code, 2 runs (132 atoms): 32 s each on one H100."]}